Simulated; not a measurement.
{"material": "R3c BiFeO₃(11-20) on Pm-3m SrTiO₃(110)", "family": "junctions of semiconductors and insulators", "design": {"substrate": "SrTiO3", "film": "BiFeO3", "fit": 1}, "method": "One abrupt interface between two stoichiometric slabs in vacuum, at 0 K, with the film strained to the substrate. Indices are on the axes of each space group's standard setting. Each crystal was relaxed beforehand in r²SCAN+rVV10 in VASP. The learned potential PET-MAD ranked its faces and endings, and with D3 chose the arrangement, and but for magnetic metals and some other magnets set the film's thinning and inner displacements and each slab's far face, which DFT holds as they are. r²SCAN+rVV10 in our DFT code (PAW, 480 eV, dipole correction) relaxed up to 6 Å on each side of the interface, and the same atoms of each slab alone, for up to three pairs of endings. The values are those of the pair with the highest work of separation less the cost of its two cuts, which is the potential's less what the bare slabs gain in DFT. Band edges are those of the unstrained bulk crystals in HSE06, plus any spin–orbit shift from r²SCAN in VASP, lined up by the atoms' potentials in each slab's middle, and followed to the interface along any field there.", "check_against_measurements": {"summary": "The valence offsets were compared with published measurements on 103 pairs, whatever face was measured, and the conduction offsets on 40, many of them derived from measured gaps. They were 0.91 and 0.93 eV off (root mean square). Half of the valence offsets were within 0.38 eV, but 19 missed by over 1 eV, and the worst by 3.9 eV. Sorted afterwards, those with a face that is said to be made neutral by a partly filled plane, or with a warning of a field, did no better than predicting no change, and those with a gap of over 6 eV were about 1.2 eV off. The work and the dipole are unchecked. About a fifth of the library was added after this comparison: most of its magnets, ordered alloys and semimetals, every crystal of over 24 atoms, and those with Pr, Nd or a noble gas.", "properties": {"valence offset": {"bar": "missed, with a mean error in a change of 0.92 eV, against a bar of 0.35 and 1.76 for predicting no change", "least_change_taken_as_resolved": "0.95 eV"}, "conduction offset": {"bar": "missed, with a mean error in a change of 0.70 eV, against a bar of 0.35 and 1.42 for predicting no change", "least_change_taken_as_resolved": "0.95 eV"}}}, "known_limit": "Our DFT code often warns that a k-mesh, which is shifted off Γ, lacks the crystal's symmetry. For 107 bulk crystals with that warning, the HSE06 gaps were within 0.1 eV of VASP's. Its effect on the slabs is untested.", "warnings": ["HSE06 can miss a magnet's gap by over 1 eV. It makes those of iron(III)'s and chromium(III)'s oxides too wide, and those of manganese(II)'s compounds too narrow.", "Nothing tests how far the two crystals would react in time, or whether this interface could be grown. Other faces, endings or oxygen contents can give very different values."], "caution": "Some of these results are doubtful; see the notes after them.", "substrate": {"formula": "SrTiO3", "space_group": "Pm-3m", "lattice_lengths_A": [3.902, 3.902, 3.902], "face": "(110)", "cells_in_the_ending": 1, "outer_planes_before_relaxing": "O, SrTiO at 1.4 Å, O₂ at 2.8 Å (the cut goes through a plane of O₂, and leaves it partly filled, with O)", "on_the_relaxed_bare_face": "each element's outermost atom lies at a depth of 0.0 Å for O, 1.0 Å for Ti and 1.0 Å for Sr", "hse06_gap_eV": 3.34, "r2scan_rvv10_gap_without_spin_orbit_coupling_eV": 2.27, "spin_orbit_coupling_included": true, "bare_ionisation_energy_eV": 7.16, "bare_electron_affinity_eV": 3.82}, "film": {"formula": "BiFeO3", "space_group": "R3c", "lattice_lengths_A": [5.558, 5.558, 13.717], "face": "(11-20)", "cells_in_the_ending": 1, "outer_planes_before_relaxing": "O, O at 0.4 Å, O at 1.1 Å, Bi₂Fe₂ at 1.5 Å (the cut goes through a plane of O₃, and leaves it partly filled, with O)", "on_the_relaxed_bare_face": "each element's outermost atom lies at a depth of 0.0 Å for O, 1.1 Å for Bi and 1.4 Å for Fe", "space_group_note": "The group is that without the spins. The cell was relaxed in a magnetic order of lower symmetry.", "note": "The lattice lengths are the unstrained crystal's, and the bare levels the strained film's.", "hse06_gap_eV": 3.38, "r2scan_rvv10_gap_without_spin_orbit_coupling_eV": 1.89, "spin_orbit_coupling_included": false, "bare_ionisation_energy_eV": 7.32, "bare_electron_affinity_eV": 3.94}, "fit": "1 cell of BiFeO₃(11-20) on 2 of SrTiO₃(110), with [1-10-1] along [1-10], in 43.1 Å² and 140 atoms; the film is strained by −0.7% and −1.5% in the plane and +0.7% along its normal", "values": {"valence_offset_eV": 0.44, "conduction_offset_eV": 0.48, "work_of_separation_J_per_m2": 2.72, "shortest_distance_across_A": 1.91, "interface_dipole_eV": 0.6, "alignment": "staggered (type II), with the lower conduction edge in SrTiO₃ and the higher valence edge in BiFeO₃"}, "standard_errors": {"work_of_separation_J_per_m2": 0.05, "valence_offset_eV": 0.06, "conduction_offset_eV": 0.06, "interface_dipole_eV": 0.12, "shortest_distance_across_A": 0.01}, "definitions": {"valence_offset_eV": "The film's valence edge less the substrate's.", "conduction_offset_eV": "The film's conduction edge less the substrate's.", "work_of_separation_J_per_m2": "The energy to part the interface into two relaxed slabs, with the film still strained.", "shortest_distance_across_A": "The shortest distance between an atom of the substrate and one of the film.", "interface_dipole_eV": "How far joining raises the film's levels against the substrate's, from where a common vacuum level puts them.", "standard_errors": "Rough allowances for tied endings, a field in a slab, charge in r²SCAN's bands or a semimetal's gap on the k-mesh. They aren't statistical, and leave out the method's own error."}, "search": ["the learned potential PET-MAD, with D3's dispersion, relaxed 48 placings of 3 pairs of endings, and has a work of separation of 2.83 J/m² for this one", "SrTiO₃ ends, before relaxing and in one cell of its face, in O, SrTiO at 1.4 Å, O₂ at 2.8 Å (the cut goes through a plane of O₂, and leaves it partly filled, with O)", "BiFeO₃ ends, before relaxing and in one cell of its face, in O, O at 0.4 Å, O at 1.1 Å, Bi₂Fe₂ at 1.5 Å (the cut goes through a plane of O₃, and leaves it partly filled, with O)", "the potential has no spin, and was given Ga in place of Fe"], "other_endings": ["in the same DFT with BiFeO₃ ending in O, O at 0.4 Å, O at 1.3 Å, Bi₂Fe₂ at 1.7 Å (the cut goes through a plane of O₂, and leaves it partly filled, with O), which ranks 0.03 J/m² behind: valence offset +0.31 eV, conduction offset +0.35 eV, dipole +0.36 eV and work of separation 2.62 J/m², with a bare ionisation energy of 7.21 eV for BiFeO₃ and O–Ti nearest across (its joined cell's furthest atom, of O, moved 0.35 Å)", "in the same DFT with BiFeO₃ ending in O₂, O at 0.9 Å, Bi₂Fe₂ at 1.3 Å, O at 1.7 Å (the cut goes through a plane of O₃, and leaves it partly filled, with O₂), which ranks 0.06 J/m² behind: valence offset +0.32 eV, conduction offset +0.37 eV, dipole +0.37 eV and work of separation 2.62 J/m², with a bare ionisation energy of 7.20 eV for BiFeO₃ and O–Ti nearest across (its joined cell's furthest atom, of O, moved 2.61 Å; less sure, for a rearranged joined cell, a rearranged bare slab and the start of a reaction or of mixing)", "another pair of endings ties with the first, in this ranking or in the potential's alone, so its values could have come first"], "bonding": "shortest distance across 1.91 Å (Fe–O, the film's atom first); contacts within 1.17 times their covalent radii and 0.7 Å of both atoms' shortest: Fe–O 4.6 per nm² at 1.91–1.92 Å, O–Ti 4.6 per nm² at 1.95 Å, O–Sr 4.6 per nm² at 2.50–2.51 Å", "magnetism": ["bulk BiFeO₃ is antiferromagnetic, with 4.0 µB on Fe, which came lowest from 6 collinear starts in VASP's r²SCAN before it was relaxed, by 89 meV for each magnetic atom; longer and non-collinear orders weren't tried, and the real crystal's may differ", "in our DFT code's spheres, which differ from VASP's, its magnetic atoms nearest the interface have 3.7 µB on Fe, against 3.6 to 3.7 µB on Fe at the bare face; inside the slab they have 3.7 µB on Fe", "BiFeO₃'s cells are counted as magnetic ones, and its slab's moments needn't cancel", "BiFeO₃'s edges leave out spin–orbit coupling", "with spins started as in the bulk, the joined cell has 0.0 µB, and its parts 0.0"], "moments_of_the_structures_atoms_bohr_magnetons": [-0.0, 0.0, 0.0, -0.0, -0.0, 0.0, 0.0, 0.0, -0.0, 0.0, -0.0, -0.0, 0.0, -0.0, 0.0, 0.0, -0.0, 0.0, 0.0, 0.0, 0.0, -0.0, 0.0, 0.0, 0.0, 0.0, -0.0, 0.0, -0.0, 0.0, 0.0, 0.0, 0.02, 0.0, 0.14, -0.0, 0.0, 0.0, -0.0, -0.0, -0.0, 0.0, -0.0, -0.0, -0.0, -0.0, 0.0, -0.0, -0.0, -0.0, -0.0, -0.0, -0.0, 0.0, -0.0, -0.0, -0.0, -0.0, 0.0, -0.0, -0.0, 0.0, -0.0, 0.0, -0.01, -0.0, -0.0, -0.02, 0.0, -0.15, -0.18, 0.09, -0.06, 0.0, -0.0, 3.61, -3.51, 0.1, -0.01, 0.07, 0.04, -0.05, -0.06, -0.0, 0.0, 3.68, -3.69, 0.05, 0.05, 0.06, -0.08, -0.05, -0.06, -0.0, 0.0, 3.7, -3.71, 0.06, 0.05, 0.07, -0.07, -0.05, -0.06, -0.0, 0.0, 3.71, -3.71, 0.06, 0.06, 0.07, -0.07, -0.05, -0.06, -0.0, 0.0, 3.73, -3.71, 0.06, 0.06, 0.05, -0.07, -0.06, -0.06, -0.0, 0.0, 3.74, -3.73, 0.06, 0.07, 0.07, -0.07, -0.07, -0.03, -0.0, 0.0, 3.74, -3.74, 0.05, -0.07, 0.06], "structure": {"cell_A": [[0.0, 5.518, 0.0], [-7.804, 0.0, 0.0], [0.0, 0.0, 51.84]], "symbols": "O Sr Ti O O O Sr Ti O O O Sr Ti O O O Sr Ti O O O Sr Ti O O O Sr Ti O O O Sr Ti O O O Sr Ti O O O Sr Ti O O O Sr Ti O O O Sr Ti O O O Sr Ti O O O Sr Ti O O O Sr Ti O O O O O Bi Bi Fe Fe O O O O O O Bi Bi Fe Fe O O O O O O Bi Bi Fe Fe O O O O O O Bi Bi Fe Fe O O O O O O Bi Bi Fe Fe O O O O O O Bi Bi Fe Fe O O O O O O Bi Bi Fe Fe O O O", "substrate_atoms": 70, "positions_from_the_learned_potential_A": [[-1.95, 4.44, 6.73], [-3.9, 0.07, 7.81], [-1.95, 3.03, 7.75], [-3.9, 2.6, 7.63], [-1.95, 1.2, 9.04], [-1.95, 3.96, 9.3], [-3.9, 2.79, 10.58], [-1.95, 0.07, 10.53], [-3.9, 5.5, 10.54], [-1.95, 4.14, 11.92], [-1.95, 1.38, 11.92], [-3.9, 0.0, 13.3], [-1.95, 2.76, 13.3], [-3.9, 2.76, 13.3], [-1.95, 1.38, 14.68], [-1.95, 4.14, 14.68], [-3.9, 2.76, 16.06], [-1.95, 0.0, 16.06], [-3.9, 0.0, 16.06], [-1.95, 4.14, 17.44], [-1.95, 1.38, 17.44], [-3.9, 0.0, 18.82], [-1.95, 2.76, 18.82], [-3.9, 2.76, 18.82], [-1.9, 1.34, 20.17], [-1.94, 4.1, 20.22], [-3.92, 2.76, 21.56], [-1.99, 0.02, 21.58], [-3.89, 0.02, 21.49], [-2.05, 4.17, 23.01], [-2.0, 1.41, 22.91], [-3.95, 5.51, 24.29], [-2.01, 2.78, 24.34], [-3.88, 2.68, 24.46], [-1.8, 4.04, 25.79], [-5.85, 4.44, 6.73], [-7.8, 0.07, 7.81], [-5.85, 3.03, 7.75], [-7.8, 2.6, 7.63], [-5.85, 1.2, 9.04], [-5.85, 3.96, 9.3], [-7.8, 2.79, 10.58], [-5.85, 0.07, 10.53], [-7.8, 5.5, 10.54], [-5.85, 4.14, 11.92], [-5.85, 1.38, 11.92], [0.0, 0.0, 13.3], [-5.85, 2.76, 13.3], [0.0, 2.76, 13.3], [-5.85, 1.38, 14.68], [-5.85, 4.14, 14.68], [0.0, 2.76, 16.06], [-5.85, 0.0, 16.06], [0.0, 0.0, 16.06], [-5.85, 4.14, 17.44], [-5.85, 1.38, 17.44], [0.0, 0.0, 18.82], [-5.85, 2.76, 18.82], [0.0, 2.76, 18.82], [-5.88, 1.4, 20.22], [-5.87, 4.16, 20.16], [-0.02, 2.77, 21.54], [-5.87, 0.0, 21.59], [-7.8, 5.47, 21.64], [-5.72, 4.05, 22.86], [-5.8, 1.29, 23.02], [-0.03, 5.51, 24.29], [-5.95, 2.82, 24.34], [-7.78, 2.79, 24.12], [-5.95, 4.28, 25.55], [-5.42, 0.92, 45.11], [-2.15, 1.59, 44.76], [-0.09, 0.17, 44.13], [-0.3, 2.42, 43.86], [-4.13, 2.19, 44.09], [-1.91, 0.08, 43.51], [-6.1, 0.09, 43.62], [-3.76, 0.23, 43.21], [-6.16, 1.72, 42.58], [-1.5, 4.05, 42.5], [-1.39, 1.42, 42.19], [-5.97, 4.46, 42.16], [-3.87, 2.99, 41.33], [-4.09, 5.21, 40.95], [-0.11, 5.21, 40.87], [-5.86, 2.72, 41.01], [-1.99, 2.76, 40.97], [-7.74, 3.02, 40.54], [-2.04, 4.46, 39.84], [-5.5, 1.38, 39.67], [-5.49, 4.16, 39.5], [-2.06, 1.69, 39.34], [-7.78, 0.24, 38.57], [-0.24, 2.48, 38.2], [-4.15, 2.48, 38.2], [-2.0, 5.5, 38.21], [-5.9, 5.5, 38.19], [-3.88, 0.24, 37.83], [-5.96, 1.69, 37.05], [-1.59, 4.16, 36.9], [-1.59, 1.4, 36.7], [-5.97, 4.45, 36.54], [-3.88, 3.0, 35.77], [-4.15, 5.24, 35.4], [-0.24, 5.24, 35.4], [-5.91, 2.74, 35.41], [-2.0, 2.74, 35.39], [-7.78, 2.99, 35.03], [-2.06, 4.45, 34.25], [-5.49, 1.4, 34.1], [-5.49, 4.16, 33.9], [-2.06, 1.69, 33.74], [-7.78, 0.24, 32.97], [-0.24, 2.48, 32.6], [-4.15, 2.48, 32.6], [-2.0, 5.5, 32.61], [-5.9, 5.5, 32.59], [-3.88, 0.24, 32.23], [-5.96, 1.69, 31.45], [-1.58, 4.13, 31.32], [-1.58, 1.36, 31.12], [-5.99, 4.45, 30.98], [-3.89, 3.0, 30.17], [-4.14, 5.25, 29.82], [-0.23, 5.25, 29.84], [-5.91, 2.76, 29.84], [-2.0, 2.76, 29.86], [-7.8, 2.98, 29.47], [-2.08, 4.48, 28.71], [-5.53, 1.4, 28.53], [-5.5, 4.13, 28.39], [-2.1, 1.74, 28.22], [-0.0, 0.2, 27.38], [-0.27, 2.45, 27.09], [-4.14, 2.43, 27.1], [-2.01, 5.46, 27.06], [-5.89, 5.45, 27.06], [-3.9, 0.24, 26.81], [-5.98, 1.54, 25.84], [-1.67, 1.33, 25.64]], "relaxed_positions_A": [[-1.95, 4.44, 6.73], [-3.9, 0.07, 7.81], [-1.95, 3.03, 7.75], [-3.9, 2.6, 7.63], [-1.95, 1.2, 9.04], [-1.95, 3.96, 9.3], [-3.9, 2.79, 10.58], [-1.95, 0.07, 10.53], [-3.9, 5.5, 10.54], [-1.95, 4.14, 11.92], [-1.95, 1.38, 11.92], [-3.9, 0.0, 13.3], [-1.95, 2.76, 13.3], [-3.9, 2.76, 13.3], [-1.95, 1.38, 14.68], [-1.95, 4.14, 14.68], [-3.9, 2.76, 16.06], [-1.95, 0.0, 16.06], [-3.9, 0.0, 16.06], [-1.95, 4.14, 17.44], [-1.95, 1.38, 17.44], [-3.9, 0.0, 18.82], [-1.95, 2.76, 18.82], [-3.9, 2.76, 18.82], [-1.9, 1.35, 20.17], [-1.94, 4.11, 20.23], [-3.91, 2.74, 21.56], [-1.99, 0.01, 21.57], [-3.89, 0.04, 21.48], [-2.07, 4.19, 23.01], [-2.0, 1.41, 22.92], [-3.94, 5.49, 24.29], [-2.0, 2.76, 24.33], [-3.88, 2.67, 24.51], [-1.78, 4.04, 25.8], [-5.85, 4.44, 6.73], [-7.8, 0.07, 7.81], [-5.85, 3.03, 7.75], [-7.8, 2.6, 7.63], [-5.85, 1.2, 9.04], [-5.85, 3.96, 9.3], [-7.8, 2.79, 10.58], [-5.85, 0.07, 10.53], [-7.8, 5.5, 10.54], [-5.85, 4.14, 11.92], [-5.85, 1.38, 11.92], [0.0, 0.0, 13.3], [-5.85, 2.76, 13.3], [0.0, 2.76, 13.3], [-5.85, 1.38, 14.68], [-5.85, 4.14, 14.68], [0.0, 2.76, 16.06], [-5.85, 0.0, 16.06], [0.0, 0.0, 16.06], [-5.85, 4.14, 17.44], [-5.85, 1.38, 17.44], [0.0, 0.0, 18.82], [-5.85, 2.76, 18.82], [0.0, 2.76, 18.82], [-5.89, 1.41, 20.23], [-5.87, 4.17, 20.16], [-0.01, 2.75, 21.54], [-5.86, -0.01, 21.58], [-7.8, 5.47, 21.65], [-5.69, 4.06, 22.86], [-5.79, 1.29, 23.03], [-0.02, 5.49, 24.29], [-5.95, 2.79, 24.33], [-7.78, 2.83, 24.09], [-5.94, 4.29, 25.55], [-5.43, 0.93, 45.23], [-2.16, 1.61, 44.88], [-0.11, 0.18, 44.25], [-0.31, 2.44, 43.98], [-4.14, 2.21, 44.21], [-1.92, 0.1, 43.63], [-6.11, 0.1, 43.74], [-3.77, 0.25, 43.32], [-6.18, 1.73, 42.7], [-1.51, 4.06, 42.62], [-1.4, 1.44, 42.31], [-5.98, 4.47, 42.28], [-3.89, 3.01, 41.45], [-4.1, 5.23, 41.07], [-0.12, 5.23, 40.99], [-5.88, 2.74, 41.13], [-2.0, 2.78, 41.09], [-7.76, 3.03, 40.66], [-2.06, 4.47, 39.96], [-5.51, 1.4, 39.79], [-5.5, 4.17, 39.61], [-2.08, 1.71, 39.46], [-7.8, 0.25, 38.69], [-0.26, 2.49, 38.32], [-4.16, 2.5, 38.32], [-2.02, 5.52, 38.33], [-5.92, 5.52, 38.31], [-3.89, 0.25, 37.95], [-5.98, 1.71, 37.17], [-1.6, 4.18, 37.02], [-1.6, 1.41, 36.82], [-5.98, 4.47, 36.66], [-3.89, 3.01, 35.89], [-4.16, 5.25, 35.52], [-0.26, 5.25, 35.52], [-5.92, 2.76, 35.53], [-2.02, 2.76, 35.51], [-7.8, 3.01, 35.15], [-2.08, 4.47, 34.37], [-5.5, 1.42, 34.22], [-5.5, 4.17, 34.02], [-2.08, 1.71, 33.86], [-7.8, 0.25, 33.09], [-0.26, 2.49, 32.72], [-4.16, 2.5, 32.72], [-2.02, 5.52, 32.73], [-5.92, 5.52, 32.71], [-3.89, 0.25, 32.35], [-5.98, 1.71, 31.57], [-1.55, 4.13, 31.43], [-1.56, 1.38, 31.21], [-6.04, 4.48, 31.06], [-3.89, 3.02, 30.34], [-4.16, 5.25, 29.91], [-0.24, 5.24, 29.93], [-5.92, 2.74, 29.92], [-2.02, 2.75, 29.92], [-7.8, 3.0, 29.51], [-2.13, 4.52, 28.81], [-5.48, 1.39, 28.58], [-5.45, 4.14, 28.45], [-2.14, 1.77, 28.25], [-0.01, 0.21, 27.46], [-0.27, 2.44, 27.11], [-4.14, 2.44, 27.11], [-2.02, 5.44, 27.1], [-5.89, 5.42, 27.09], [-3.89, 0.26, 26.78], [-6.04, 1.59, 25.87], [-1.61, 1.36, 25.64]], "largest_force_eV_per_A": 0.032}, "notes_on_the_results": {"warnings": ["SrTiO₃'s bare levels, and so the dipole, are those of its partly filled plane, and may be far from a real surface's. So may the line-up, where the crystals hardly bond.", "BiFeO₃'s bare levels, and so the dipole, are those of its partly filled plane, and may be far from a real surface's. So may the line-up, where the crystals hardly bond."]}, "run_times": ["structure search with the learned potential PET-MAD and D3 (140 atoms): 481 s on 16 vCPUs (AMD EPYC).", "r²SCAN+rVV10 potentials and edges of a bulk crystal in our DFT code, 2 runs (5 to 10 atoms): 4 to 40 s each on 16 vCPUs (AMD EPYC).", "HSE06 band edges of a bulk crystal in our DFT code, 2 runs (5 to 10 atoms): 5 to 28 s each on 16 vCPUs (AMD EPYC, Intel Xeon).", "r²SCAN+rVV10 relaxation of a slab in our DFT code, 7 runs (70 to 140 atoms): 90 to 2,047 s each on 16 vCPUs (AMD EPYC, Intel Xeon).", "r²SCAN+rVV10 single point of a slab in our DFT code, 3 runs (140 atoms): 148 to 257 s each on 60 vCPUs (AMD EPYC, Intel Xeon).", "r²SCAN+rVV10 single point of a slab in our DFT code, 4 runs (70 atoms): 39 to 106 s each on 16 vCPUs (AMD EPYC)."]}